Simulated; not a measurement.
{"material": "Pm-3m SrTl(111) on P-3m1 Ge₂As₂Te₅(0001)", "family": "metals on semiconductors and insulators", "design": {"substrate": "Ge2As2Te5", "film": "SrTl", "fit": 1}, "method": "One abrupt interface between two stoichiometric slabs in vacuum, at 0 K, with the film strained to the substrate. Indices are on the axes of each space group's standard setting. Each crystal was relaxed beforehand in r²SCAN+rVV10 in VASP. The learned potential PET-MAD ranked its faces and endings, and with D3 chose the arrangement, and but for magnetic metals and some other magnets set the film's thinning and inner displacements and each slab's far face, which DFT holds as they are. r²SCAN+rVV10 in our DFT code (PAW, 480 eV, dipole correction) relaxed up to 6 Å on each side of the interface, and the same atoms of each slab alone, for up to three pairs of endings. The values are those of the pair with the highest work of separation less the cost of its two cuts, which is the potential's less what the bare slabs gain in DFT. Band edges are those of the unstrained bulk crystals in HSE06, plus any spin–orbit shift from r²SCAN in VASP, lined up by the atoms' potentials in each slab's middle, and followed to the interface along any field there.", "check_against_measurements": {"summary": "The barriers were compared with published measurements on 249 pairs, whatever face was measured and with a pair's two barriers related by its measured gap, and were 0.45 eV off for electrons and 0.53 for holes (root mean square), with the largest misses on wide gaps. Their differences between two substrates under one metal beat predicting none, though for electrons only narrowly without the gaps of over 5 eV, but those between two metals on one substrate didn't: they were 0.44 eV off against 0.38, though 70% of those measured at 0.2 eV or more had the right sign. The works were compared with those of 62 pairs, mostly from liquid drops on ceramics or glass and then raised by 28% (the median by which the solid metals' calculated surface energies exceed their liquids' measured surface tensions), and were 0.76 J/m² too high on average, most of all on nitrides, SiC and diamond, and their differences were worse than predicting none (1.04 against 0.54 J/m²). The dipole is unchecked. Where two metals' barriers were calculated to differ by 0.65 eV or more, the measured difference was typically a third of that, so a ranking of metals is the calculation's, and may not hold in real contacts. The 25 electron barriers that were calculated at 0.6 eV or less, with 1.5 eV or more for holes, were 0.5 eV too low on average. About a fifth of the library was added after this comparison: most of its magnets, ordered alloys and semimetals, every crystal of over 24 atoms, and those with Pr, Nd or a noble gas. Eleven electron barriers with those metals, seven of them Cr's, were then 0.77 eV off, or 0.43 without Cr on BN, which was 2.2 eV too low. Three more were stopped unfinished.", "properties": {"electron barrier": {"bar": "missed, with an error in a change of substrate of 0.63 eV, against a bar of 0.40 and 1.31 for predicting no change", "least_change_taken_as_resolved": "0.65 eV"}, "hole barrier": {"bar": "missed, with an error in a change of substrate of 0.80 eV, against a bar of 0.40 and 1.71 for predicting no change", "least_change_taken_as_resolved": "0.8 eV"}}, "failed": {"a barrier's change between two metals on one substrate": "an error of 0.44 eV, against a bar of 0.40 and 0.38 for predicting no change", "work of separation": "an error in a change of 1.04 J/m², against a bar of 0.45 and 0.54 for predicting no change"}}, "known_limit": "Against measurements of liquid metals on crystals with a gap, this method's works of separation did worse than predicting no change. They are those of ideal, clean faces, and can be many times the measured ones, above all on diamond, SiC and nitrides.", "warnings": ["Spin–orbit coupling may close or invert Ge₂As₂Te₅'s gap, which these edges don't allow for, so they may be out by a few tenths of an eV.", "Nothing tests how far the two crystals would react in time, or whether this interface could be grown. Other faces, endings or oxygen contents can give very different values."], "caution": "Some of these results are doubtful; see the notes after them.", "substrate": {"formula": "Ge2As2Te5", "space_group": "P-3m1", "lattice_lengths_A": [4.111, 4.111, 16.885], "face": "(0001)", "cells_in_the_ending": 1, "outer_planes_before_relaxing": "Te, As at 1.5 Å", "on_the_relaxed_bare_face": "each element's outermost atom lies at a depth of 0.0 Å for Te, 1.5 Å for As and 5.1 Å for Ge", "hse06_gap_eV": 0.45, "r2scan_rvv10_gap_without_spin_orbit_coupling_eV": 0.33, "spin_orbit_coupling_included": true, "bare_ionisation_energy_eV": 4.73, "bare_electron_affinity_eV": 4.28}, "film": {"formula": "SrTl", "space_group": "Pm-3m", "lattice_lengths_A": [4.033, 4.033, 4.033], "face": "(111)", "cells_in_the_ending": 1, "outer_planes_before_relaxing": "Tl, Sr at 1.2 Å, Tl at 2.3 Å", "on_the_relaxed_bare_face": "each element's outermost atom lies at a depth of 0.0 Å for Tl and 0.0 Å for Sr", "note": "The lattice lengths are the unstrained crystal's, and the bare levels the strained film's.", "bare_work_function_eV": 3.22}, "fit": "4 cells of SrTl(111) on 7 of Ge₂As₂Te₅(0001), with [01-1] along [5-4-10], in 102.5 Å² and 166 atoms; the film is strained by −4.7% and −4.7% in the plane and +2.9% along its normal", "values": {"electron_barrier_eV": 0.09, "hole_barrier_eV": 0.36, "work_of_separation_J_per_m2": 1.48, "shortest_distance_across_A": 2.97, "interface_dipole_eV": -1.15}, "standard_errors": {"work_of_separation_J_per_m2": 0.34, "electron_barrier_eV": 0.22, "hole_barrier_eV": 0.22, "interface_dipole_eV": 0.4, "shortest_distance_across_A": 0.11}, "definitions": {"electron_barrier_eV": "The substrate's conduction edge less the Fermi level.", "hole_barrier_eV": "The Fermi level less the substrate's valence edge.", "work_of_separation_J_per_m2": "The energy to part the interface into two relaxed slabs, with the film still strained.", "shortest_distance_across_A": "The shortest distance between an atom of the substrate and one of the film.", "interface_dipole_eV": "How far joining raises the film's levels against the substrate's, from where a common vacuum level puts them.", "standard_errors": "Rough allowances for tied endings, a field in a slab, charge in r²SCAN's bands or a semimetal's gap on the k-mesh. They aren't statistical, and leave out the method's own error."}, "search": ["the learned potential PET-MAD, with D3's dispersion, relaxed 32 placings of 2 pairs of endings, and has a work of separation of 1.05 J/m² for this one", "Ge₂As₂Te₅ ends, before relaxing and in one cell of its face, in Te, As at 1.5 Å", "SrTl ends, before relaxing and in one cell of its face, in Tl, Sr at 1.2 Å, Tl at 2.3 Å"], "other_endings": ["in the same DFT with SrTl ending in Sr, Tl at 1.2 Å, Sr at 2.3 Å, which ranks 0.68 J/m² behind: electron barrier −0.10 eV, hole barrier 0.56 eV, dipole −1.84 eV and work of separation 0.80 J/m², with a bare work function of 2.34 eV for SrTl and Sr–Te nearest across (its joined cell's furthest atom, of Sr, moved 0.64 Å; less sure, for charge in r²SCAN's own bands and a negative barrier)", "another pair of endings ties with the first, in this ranking or in the potential's alone, so its values could have come first"], "bonding": "shortest distance across 2.97 Å (Tl–Te, the film's atom first); contacts within 1.17 times their covalent radii and 0.7 Å of both atoms' shortest: Tl–Te 2.0 per nm² at 2.97–3.02 Å, Sr–As 1.0 per nm² at 2.98 Å, Sr–Te 14.6 per nm² at 3.20–3.68 Å", "structure": {"cell_A": [[-2.056, 10.681, 0.0], [-8.222, -7.12, 0.0], [0.0, 0.0, 57.6]], "symbols": "Te As Te Ge Te Ge Te As Te Te As Te Ge Te Ge Te As Te Te As Te Ge Te Ge Te As Te Te As Te Ge Te Ge Te As Te Te As Te Ge Te Ge Te As Te Te As Te Ge Te Ge Te As Te Te As Te Ge Te Ge Te As Te Te As Te Ge Te Ge Te As Te Te As Te Ge Te Ge Te As Te Te As Te Ge Te Ge Te As Te Te As Te Ge Te Ge Te As Te Te As Te Ge Te Ge Te As Te Te As Te Ge Te Ge Te As Te Te As Te Ge Te Ge Te As Te Sr Tl Sr Tl Sr Tl Sr Tl Sr Tl Sr Tl Sr Tl Sr Tl Sr Tl Sr Tl Sr Tl Sr Tl Sr Tl Sr Tl Sr Tl Sr Tl Sr Tl Sr Tl Sr Tl Sr Tl", "substrate_atoms": 126, "positions_from_the_learned_potential_A": [[-4.11, -2.37, 6.92], [-6.17, -3.56, 8.48], [-6.16, -1.19, 10.31], [-4.11, -2.37, 12.01], [-6.17, -3.56, 13.78], [-6.17, -1.19, 15.55], [-4.11, -2.37, 17.26], [-6.17, -3.56, 19.12], [-6.17, -1.19, 20.66], [-4.11, -2.37, 23.79], [-6.17, -3.56, 25.32], [-6.17, -1.19, 27.19], [-4.11, -2.37, 28.89], [-6.17, -3.56, 30.67], [-6.17, -1.19, 32.44], [-4.12, -2.35, 34.24], [-6.18, -3.54, 35.93], [-6.28, -1.24, 37.57], [-6.17, 1.19, 6.92], [-8.22, 0.0, 8.48], [-8.22, 2.37, 10.31], [-6.17, 1.19, 12.01], [-8.22, -0.0, 13.78], [-8.22, 2.37, 15.55], [-6.17, 1.19, 17.26], [-8.22, -0.0, 19.12], [-8.22, 2.37, 20.66], [-6.17, 1.19, 23.79], [-8.22, -0.0, 25.32], [-8.22, 2.37, 27.19], [-6.17, 1.19, 28.89], [-8.22, -0.0, 30.67], [-8.22, 2.37, 32.44], [-6.13, 1.18, 34.26], [-8.27, -0.03, 35.9], [-8.29, 2.3, 37.65], [-2.05, 1.19, 6.92], [-4.11, 0.0, 8.48], [-4.11, 2.37, 10.31], [-2.06, 1.19, 12.01], [-4.11, -0.0, 13.78], [-4.11, 2.37, 15.55], [-2.06, 1.19, 17.26], [-4.11, -0.0, 19.12], [-4.11, 2.37, 20.66], [-2.06, 1.19, 23.79], [-4.11, -0.0, 25.32], [-4.11, 2.37, 27.19], [-2.06, 1.19, 28.89], [-4.11, -0.0, 30.67], [-4.11, 2.37, 32.44], [-2.07, 1.2, 34.29], [-4.14, 0.03, 35.89], [-4.15, 2.39, 37.68], [-4.11, 4.75, 6.92], [-6.17, 3.56, 8.48], [-6.16, 5.94, 10.31], [-4.11, 4.75, 12.01], [-6.17, 3.56, 13.78], [-6.17, 5.93, 15.55], [-4.11, 4.75, 17.26], [-6.17, 3.56, 19.12], [-6.17, 5.93, 20.66], [-4.11, 4.75, 23.79], [-6.17, 3.56, 25.32], [-6.17, 5.93, 27.19], [-4.11, 4.75, 28.89], [-6.17, 3.56, 30.67], [-6.17, 5.93, 32.44], [-4.11, 4.7, 34.29], [-6.2, 3.61, 36.02], [-6.15, 6.01, 37.59], [-8.22, 4.75, 6.92], [-8.22, -7.12, 8.48], [-8.22, -4.75, 10.31], [-8.22, 4.75, 12.01], [0.0, 0.0, 13.78], [-8.22, -4.75, 15.55], [-8.22, 4.75, 17.26], [0.0, 0.0, 19.12], [-8.22, -4.75, 20.66], [-8.22, 4.75, 23.79], [0.0, 0.0, 25.32], [-8.22, -4.75, 27.19], [-8.22, 4.75, 28.89], [0.0, 0.0, 30.67], [-8.22, -4.75, 32.44], [-8.22, 4.73, 34.26], [-10.26, 3.56, 36.01], [-8.07, -4.82, 37.78], [-8.22, -2.37, 6.92], [-2.05, 3.56, 8.48], [-2.05, 5.94, 10.31], [-8.22, -2.37, 12.01], [-2.06, 3.56, 13.78], [-2.06, 5.93, 15.55], [-8.22, -2.37, 17.26], [-2.06, 3.56, 19.12], [-2.06, 5.93, 20.66], [-8.22, -2.37, 23.79], [-2.06, 3.56, 25.32], [-2.06, 5.93, 27.19], [-8.22, -2.37, 28.89], [-2.06, 3.56, 30.67], [-2.06, 5.93, 32.44], [-8.24, -2.38, 34.25], [-2.16, 3.52, 35.92], [-2.05, 6.05, 37.59], [-2.05, 8.31, 6.92], [-4.11, 7.12, 8.48], [-2.05, -1.19, 10.31], [-2.06, 8.31, 12.01], [-4.11, 7.12, 13.78], [-2.06, -1.19, 15.55], [-2.06, 8.31, 17.26], [-4.11, 7.12, 19.12], [-2.06, -1.19, 20.66], [-2.06, 8.31, 23.79], [-4.11, 7.12, 25.32], [-2.06, -1.19, 27.19], [-2.06, 8.31, 28.89], [-4.11, 7.12, 30.67], [-2.06, -1.19, 32.44], [-2.08, 8.32, 34.24], [-4.08, 7.14, 35.94], [-1.98, -1.26, 37.63], [-3.59, 5.25, 50.68], [-4.62, 2.29, 49.37], [-6.68, 4.66, 48.21], [-3.59, 5.26, 47.09], [-4.62, 2.29, 45.8], [-6.63, 4.71, 43.87], [-3.48, 5.28, 43.43], [-4.74, 2.57, 41.96], [-7.81, 4.53, 39.95], [-4.68, 5.63, 40.38], [-6.68, -3.65, 50.68], [-7.71, -6.61, 49.37], [-1.54, 2.88, 48.21], [-6.68, -3.64, 47.09], [-7.7, -6.61, 45.8], [-1.58, 2.91, 44.78], [-6.95, -3.81, 43.26], [-9.6, 3.62, 42.52], [-2.01, 3.79, 39.85], [-6.71, -2.69, 40.24], [-2.57, -0.09, 50.68], [-3.6, -3.05, 49.37], [-5.65, -0.68, 48.21], [-2.56, -0.08, 47.09], [-3.59, -3.05, 45.8], [-5.64, -0.91, 44.16], [-2.6, 0.14, 43.33], [-3.73, -2.89, 42.26], [-4.17, -0.25, 39.77], [-1.13, 0.79, 40.33], [-7.71, 1.69, 50.68], [-8.73, -1.27, 49.37], [-2.56, 8.22, 48.21], [-7.7, 1.7, 47.09], [-8.73, -1.27, 45.8], [-2.59, 8.32, 44.32], [-7.53, 1.59, 43.65], [-8.71, -1.16, 42.21], [-2.37, 8.13, 40.22], [-7.17, 0.98, 40.44]], "relaxed_positions_A": [[-4.11, -2.37, 6.92], [-6.17, -3.56, 8.48], [-6.16, -1.19, 10.31], [-4.11, -2.37, 12.01], [-6.17, -3.56, 13.78], [-6.17, -1.19, 15.55], [-4.11, -2.37, 17.26], [-6.17, -3.56, 19.12], [-6.17, -1.19, 20.66], [-4.11, -2.37, 23.79], [-6.17, -3.56, 25.32], [-6.17, -1.19, 27.19], [-4.11, -2.37, 28.89], [-6.17, -3.56, 30.67], [-6.17, -1.19, 32.44], [-4.1, -2.35, 34.13], [-6.7, -3.77, 35.99], [-6.29, -1.26, 37.59], [-6.17, 1.19, 6.92], [-8.22, 0.0, 8.48], [-8.22, 2.37, 10.31], [-6.17, 1.19, 12.01], [-8.22, 0.0, 13.78], [-8.22, 2.37, 15.55], [-6.17, 1.19, 17.26], [-8.22, 0.0, 19.12], [-8.22, 2.37, 20.66], [-6.17, 1.19, 23.79], [-8.22, 0.0, 25.32], [-8.22, 2.37, 27.19], [-6.17, 1.19, 28.89], [-8.22, 0.0, 30.67], [-8.22, 2.37, 32.44], [-6.2, 1.22, 34.19], [-8.11, 0.16, 35.85], [-8.22, 2.55, 37.52], [-2.05, 1.19, 6.92], [-4.11, 0.0, 8.48], [-4.11, 2.37, 10.31], [-2.06, 1.19, 12.01], [-4.11, 0.0, 13.78], [-4.11, 2.37, 15.55], [-2.06, 1.19, 17.26], [-4.11, 0.0, 19.12], [-4.11, 2.37, 20.66], [-2.06, 1.19, 23.79], [-4.11, 0.0, 25.32], [-4.11, 2.37, 27.19], [-2.06, 1.19, 28.89], [-4.11, 0.0, 30.67], [-4.11, 2.37, 32.44], [-2.13, 1.2, 34.09], [-3.89, -0.21, 35.81], [-4.04, 2.25, 37.74], [-4.11, 4.75, 6.92], [-6.17, 3.56, 8.48], [-6.16, 5.94, 10.31], [-4.11, 4.75, 12.01], [-6.17, 3.56, 13.78], [-6.17, 5.93, 15.55], [-4.11, 4.75, 17.26], [-6.17, 3.56, 19.12], [-6.17, 5.93, 20.66], [-4.11, 4.75, 23.79], [-6.17, 3.56, 25.32], [-6.17, 5.93, 27.19], [-4.11, 4.75, 28.89], [-6.17, 3.56, 30.67], [-6.17, 5.93, 32.44], [-4.15, 4.77, 34.07], [-6.18, 3.67, 36.11], [-6.11, 5.96, 37.65], [-8.22, 4.75, 6.92], [-8.22, -7.12, 8.48], [-8.22, -4.75, 10.31], [-8.22, 4.75, 12.01], [0.0, 0.0, 13.78], [-8.22, -4.75, 15.55], [-8.22, 4.75, 17.26], [0.0, 0.0, 19.12], [-8.22, -4.75, 20.66], [-8.22, 4.75, 23.79], [0.0, 0.0, 25.32], [-8.22, -4.75, 27.19], [-8.22, 4.75, 28.89], [0.0, 0.0, 30.67], [-8.22, -4.75, 32.44], [-8.16, 4.73, 34.15], [-10.5, 5.7, 37.11], [-8.91, -3.11, 40.5], [-8.22, -2.37, 6.92], [-2.05, 3.56, 8.48], [-2.05, 5.94, 10.31], [-8.22, -2.37, 12.01], [-2.06, 3.56, 13.78], [-2.06, 5.93, 15.55], [-8.22, -2.37, 17.26], [-2.06, 3.56, 19.12], [-2.06, 5.93, 20.66], [-8.22, -2.37, 23.79], [-2.06, 3.56, 25.32], [-2.06, 5.93, 27.19], [-8.22, -2.37, 28.89], [-2.06, 3.56, 30.67], [-2.06, 5.93, 32.44], [-8.25, -2.36, 34.2], [-2.06, 3.37, 36.24], [-2.12, 6.04, 37.55], [-2.05, 8.31, 6.92], [-4.11, 7.12, 8.48], [-2.05, -1.19, 10.31], [-2.06, 8.31, 12.01], [-4.11, 7.12, 13.78], [-2.06, -1.19, 15.55], [-2.06, 8.31, 17.26], [-4.11, 7.12, 19.12], [-2.06, -1.19, 20.66], [-2.06, 8.31, 23.79], [-4.11, 7.12, 25.32], [-2.06, -1.19, 27.19], [-2.06, 8.31, 28.89], [-4.11, 7.12, 30.67], [-2.06, -1.19, 32.44], [-2.04, 8.27, 34.14], [-3.93, 7.19, 35.89], [-1.78, -1.12, 37.26], [-4.16, 5.02, 51.23], [-5.19, 2.06, 49.92], [-7.24, 4.43, 48.75], [-4.16, 5.03, 47.63], [-5.19, 2.06, 46.34], [-7.32, 4.49, 45.21], [-4.23, 5.08, 44.01], [-4.93, 2.04, 42.83], [-8.73, 5.41, 39.48], [-3.21, 7.82, 41.77], [-7.25, -3.88, 51.23], [-8.28, -6.84, 49.92], [-2.11, 2.65, 48.75], [-7.24, -3.87, 47.63], [-8.27, -6.84, 46.34], [-2.12, 2.61, 44.95], [-7.32, -4.03, 43.49], [-10.19, 3.5, 42.32], [-3.99, 4.72, 39.9], [-6.18, -0.87, 42.28], [-3.14, -0.32, 51.23], [-4.16, -3.28, 49.92], [-6.22, -0.91, 48.75], [-3.13, -0.31, 47.63], [-4.16, -3.28, 46.34], [-6.2, -0.97, 45.37], [-3.05, -0.51, 43.84], [-4.22, -3.49, 42.18], [-3.87, -0.88, 39.66], [-2.25, 1.64, 41.34], [-8.27, 1.46, 51.23], [-9.3, -1.5, 49.92], [-3.13, 7.99, 48.75], [-8.27, 1.47, 47.63], [-9.3, -1.5, 46.34], [-3.11, 8.01, 45.3], [-8.19, 1.48, 43.97], [-9.36, -1.38, 42.94], [-0.1, 7.37, 39.82], [-6.99, 4.04, 41.92]], "largest_force_eV_per_A": 0.103}, "notes_on_the_results": {"warnings": ["The Fermi level has reached r²SCAN's own conduction band, whose carriers hold it back, so the barriers are less sure. The edges are read just behind the relaxed atoms.", "The joined cell has rearranged, moving an atom of Te in Ge₂As₂Te₅ by 3.4 Å and an atom of Tl in SrTl by 3.7 Å, and another search could end elsewhere.", "The crystals have begun to react or mix, and the values include that. These atoms have lost at least half of their shortest bonds to their own crystal, and are bonded to the other: 1 As of Ge₂As₂Te₅ (from Te to Sr), 1 Te of Ge₂As₂Te₅ (from As to Tl) and 1 Sr of SrTl (from Tl to Te).", "Alone, the slab of SrTl has rearranged, moving an atom of Tl by 2.5 Å. Its bare levels are that slab's, and the work is measured against it.", "In the joined cell, through much of the slab of SrTl, some distances between neighbours have changed by about 0.6 Å beyond any strain, so it may no longer have the structure that is named.", "Relaxation hadn't settled in the joined cell (0.10 eV/Å)."]}, "run_times": ["structure search with the learned potential PET-MAD and D3 (166 atoms): 251 s on 16 vCPUs (AMD EPYC).", "r²SCAN+rVV10 potentials and edges of a bulk crystal in our DFT code (9 atoms): 10 s on 16 vCPUs (Intel Xeon).", "HSE06 band edges of a bulk crystal in our DFT code (9 atoms): 16 s on 16 vCPUs (Intel Xeon).", "r²SCAN+rVV10 relaxation of a slab in our DFT code, 5 runs (40 to 166 atoms): 41 to 3,590 s each on 16 vCPUs (AMD EPYC, Intel Xeon).", "r²SCAN+rVV10 relaxation of a slab in our DFT code (166 atoms): 3,685 s on 16 vCPUs (Intel Xeon).", "r²SCAN+rVV10 single point of a slab in our DFT code, 2 runs (166 atoms): 438 to 486 s each on 60 vCPUs (Intel Xeon).", "r²SCAN+rVV10 single point of a slab in our DFT code, 2 runs (40 to 126 atoms): 34 to 557 s each on 16 vCPUs (AMD EPYC).", "r²SCAN+rVV10 relaxation of a slab in our DFT code (40 atoms): 42 s on 16 vCPUs (AMD EPYC).", "r²SCAN+rVV10 single point of a slab in our DFT code (40 atoms): 131 s on 16 vCPUs (AMD EPYC)."]}